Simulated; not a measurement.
{"series": "Reactions with SiH4 in the gas: addition, by its H–SiH3, at a precursor's O", "what_changes": "the precursor, which may be a fragment of one or the product of its earlier exchanges, and may never have been made", "about": "These values are gathered from the members' own records, and the series may have further members that aren't given here. A pair of members is compared in the methods that have both. The methods disagree on it if two put it in opposite orders, each by more than any stated margin, and it's otherwise too close to tell if one is within that margin. Signs are counted likewise. A percentage is null where the mean size is within the margin. Agreement between methods doesn't show that they're right.", "quantities": [{"quantity": "the reaction's enthalpy at 298 K, in kJ/mol", "methods_and_checks": ["Single points in def2-TZVPD in PySCF, on ωB97X-D3(BJ) structures (or in a few cases ωB97X-V's) that the learned potential OrbMol-v2 proposed, with harmonic thermal terms. Each is one reaction of free molecules in the gas, which was listed by rule, and the pair may react faster in another way. Against measurements on small molecules, ωB97M-V missed three of our five marks. Its reaction enthalpies are off by 7 kJ/mol on average (8%) in 27 cases with no transition metal, which passed, and by 20 (24%) in 14 with one, which missed. Its 16 rates of abstraction are off threefold on average, which passed. Its 12 other rates are off twentyfold, and their changes between like cases by 106%, which missed. The worst are its only two of transition metals: Ti(NMe2)4 with NH3 is ten million times too slow, for no known reason, and Fe(CO)4 with H2, which changes spin, 20,000 times too fast. Its 20 activation energies are off by 7 kJ/mol (42%), which missed. In that order CCSD(T), which lacks that Ti case, is off by 6%, 16%, elevenfold, eightfold and 21%. Four more cases have no calculated rate. Nearly all the rates are of silanes and germanes, and none is of Mo, W, Ru, Rh or Ir, nor of an exchange between centres, a silylation, an addition to an oxo or a transfer of O."], "members": [{"member": "MoO2Br2 + SiH4 → MoO(SiH3)(OH)Br2", "note": "Its own record has doubts.", "ωB97M-V": 27.2, "PW6B95-D3(BJ)": 31.1, "PBE0-D3(BJ)": 26.2, "r²SCAN-D4": 52.9}, {"member": "MoO2Cl2 + SiH4 → MoO(SiH3)(OH)Cl2", "note": "Its own record has doubts.", "ωB97M-V": 32.6, "PW6B95-D3(BJ)": 36.6, "PBE0-D3(BJ)": 31.7, "r²SCAN-D4": 55.3}, {"member": "MoO2F2 + SiH4 → MoO(SiH3)(OH)F2", "note": "Its own record has doubts.", "ωB97M-V": 39.7, "PW6B95-D3(BJ)": 42.2, "PBE0-D3(BJ)": 36.6, "r²SCAN-D4": 49.2}, {"member": "MoO2I2 + SiH4 → MoO(SiH3)(OH)I2", "note": "Its own record has doubts.", "ωB97M-V": 21.2, "PW6B95-D3(BJ)": 24.9, "PBE0-D3(BJ)": 19.9, "r²SCAN-D4": 50.3}, {"member": "MoOCl3 + SiH4 → Mo(SiH3)(OH)Cl3", "note": "Its own record has doubts.", "ωB97M-V": 48.5, "PW6B95-D3(BJ)": 47.8, "PBE0-D3(BJ)": 40.6, "r²SCAN-D4": 60.0}, {"member": "MoOF4 + SiH4 → Mo(SiH3)(OH)F4", "note": "Its own record has doubts.", "ωB97M-V": 97.2, "PW6B95-D3(BJ)": 97.7, "PBE0-D3(BJ)": 98.6, "r²SCAN-D4": 113.2}, {"member": "OsO4 + SiH4 → OsO3(SiH3)(OH)", "note": "Its own record has doubts.", "ωB97M-V": 7.2, "PW6B95-D3(BJ)": 13.5, "PBE0-D3(BJ)": 12.1, "r²SCAN-D4": 32.9}, {"member": "VOCl3 + SiH4 → V(SiH3)(OH)Cl3", "note": "Its own record has doubts.", "ωB97M-V": 67.8, "PW6B95-D3(BJ)": 72.6, "PBE0-D3(BJ)": 73.0, "r²SCAN-D4": 103.8}, {"member": "WO2Cl2 + SiH4 → WO(SiH3)(OH)Cl2", "note": "Its own record has doubts.", "ωB97M-V": 37.7, "PW6B95-D3(BJ)": 39.6, "PBE0-D3(BJ)": 31.0, "r²SCAN-D4": 49.4}, {"member": "WOCl4 + SiH4 → W(SiH3)(OH)Cl4", "note": "Its own record has doubts.", "ωB97M-V": 61.8, "PW6B95-D3(BJ)": 58.5, "PBE0-D3(BJ)": 54.9, "r²SCAN-D4": 77.0}, {"member": "WOF4 + SiH4 → W(SiH3)(OH)F4", "note": "Its own record has doubts.", "ωB97M-V": 99.2, "PW6B95-D3(BJ)": 96.4, "PBE0-D3(BJ)": 94.1, "r²SCAN-D4": 103.9}], "agreement": {"margin": 4.0, "all methods": {"on_each_member's_sign": {"agree": 11, "disagree": 0}, "on_each_pair's_order": {"agree": 43, "disagree": 2, "too_close_to_tell": 10}}, "PW6B95-D3(BJ) against ωB97M-V": {"on_each_member's_sign": {"agree": 11, "disagree": 0}, "on_each_pair's_order": {"agree": 52, "disagree": 0, "too_close_to_tell": 3}, "mean_difference": 1.89, "mean_absolute_difference_as_percent_of_the_mean_size": 6.4, "mean_absolute_difference_in_changes_between_members_as_percent_of_their_mean_size": 10.6}, "PBE0-D3(BJ) against ωB97M-V": {"on_each_member's_sign": {"agree": 11, "disagree": 0}, "on_each_pair's_order": {"agree": 51, "disagree": 0, "too_close_to_tell": 4}, "mean_difference": -1.95, "mean_absolute_difference_as_percent_of_the_mean_size": 8.2, "mean_absolute_difference_in_changes_between_members_as_percent_of_their_mean_size": 15.4}, "r²SCAN-D4 against ωB97M-V": {"on_each_member's_sign": {"agree": 11, "disagree": 0}, "on_each_pair's_order": {"agree": 44, "disagree": 2, "too_close_to_tell": 9}, "mean_difference": 18.9, "mean_absolute_difference_as_percent_of_the_mean_size": 38.5, "mean_absolute_difference_in_changes_between_members_as_percent_of_their_mean_size": 32.8}}}, {"quantity": "the enthalpy of the fastest path's highest saddle over the free reactants at 298 K, in kJ/mol", "methods_and_checks": ["Single points in def2-TZVPD in PySCF, on ωB97X-D3(BJ) structures (or in a few cases ωB97X-V's) that the learned potential OrbMol-v2 proposed, with harmonic thermal terms. Each is one reaction of free molecules in the gas, which was listed by rule, and the pair may react faster in another way. Against measurements on small molecules, ωB97M-V missed three of our five marks. Its reaction enthalpies are off by 7 kJ/mol on average (8%) in 27 cases with no transition metal, which passed, and by 20 (24%) in 14 with one, which missed. Its 16 rates of abstraction are off threefold on average, which passed. Its 12 other rates are off twentyfold, and their changes between like cases by 106%, which missed. The worst are its only two of transition metals: Ti(NMe2)4 with NH3 is ten million times too slow, for no known reason, and Fe(CO)4 with H2, which changes spin, 20,000 times too fast. Its 20 activation energies are off by 7 kJ/mol (42%), which missed. In that order CCSD(T), which lacks that Ti case, is off by 6%, 16%, elevenfold, eightfold and 21%. Four more cases have no calculated rate. Nearly all the rates are of silanes and germanes, and none is of Mo, W, Ru, Rh or Ir, nor of an exchange between centres, a silylation, an addition to an oxo or a transfer of O."], "members": [{"member": "MoO2Br2 + SiH4 → MoO(SiH3)(OH)Br2", "note": "Its own record has doubts.", "ωB97M-V": 174.9, "PW6B95-D3(BJ)": 167.1, "PBE0-D3(BJ)": 155.3, "r²SCAN-D4": 167.4}, {"member": "MoO2Cl2 + SiH4 → MoO(SiH3)(OH)Cl2", "note": "Its own record has doubts.", "ωB97M-V": 176.0, "PW6B95-D3(BJ)": 168.5, "PBE0-D3(BJ)": 156.6, "r²SCAN-D4": 166.4}, {"member": "MoO2F2 + SiH4 → MoO(SiH3)(OH)F2", "note": "Its own record has doubts.", "ωB97M-V": 166.6, "PW6B95-D3(BJ)": 159.9, "PBE0-D3(BJ)": 148.0, "r²SCAN-D4": 150.8}, {"member": "MoO2I2 + SiH4 → MoO(SiH3)(OH)I2", "note": "Its own record has doubts.", "ωB97M-V": 172.6, "PW6B95-D3(BJ)": 164.5, "PBE0-D3(BJ)": 153.2, "r²SCAN-D4": 168.5}, {"member": "MoOCl3 + SiH4 → Mo(SiH3)(OH)Cl3", "note": "Its own record has doubts.", "ωB97M-V": 148.9, "PW6B95-D3(BJ)": 142.3, "PBE0-D3(BJ)": 129.6, "r²SCAN-D4": 139.5}, {"member": "MoOF4 + SiH4 → Mo(SiH3)(OH)F4", "note": "Its own record has doubts.", "ωB97M-V": 226.5, "PW6B95-D3(BJ)": 218.3, "PBE0-D3(BJ)": 209.5, "r²SCAN-D4": 206.8}, {"member": "VOCl3 + SiH4 → V(SiH3)(OH)Cl3", "note": "Its own record has doubts.", "ωB97M-V": 166.4, "PW6B95-D3(BJ)": 159.3, "PBE0-D3(BJ)": 151.5, "r²SCAN-D4": 162.0}, {"member": "WO2Cl2 + SiH4 → WO(SiH3)(OH)Cl2", "note": "Its own record has doubts.", "ωB97M-V": 164.2, "PW6B95-D3(BJ)": 156.5, "PBE0-D3(BJ)": 143.0, "r²SCAN-D4": 151.6}, {"member": "WOCl4 + SiH4 → W(SiH3)(OH)Cl4", "note": "Its own record has doubts.", "ωB97M-V": 203.2, "PW6B95-D3(BJ)": 192.5, "PBE0-D3(BJ)": 182.3, "r²SCAN-D4": 188.3}, {"member": "WOF4 + SiH4 → W(SiH3)(OH)F4", "note": "Its own record has doubts.", "ωB97M-V": 209.7, "PW6B95-D3(BJ)": 202.9, "PBE0-D3(BJ)": 191.1, "r²SCAN-D4": 190.3}], "agreement": {"margin": 4.0, "all methods": {"on_each_member's_sign": {"agree": 10, "disagree": 0}, "on_each_pair's_order": {"agree": 36, "disagree": 0, "too_close_to_tell": 9}}, "PW6B95-D3(BJ) against ωB97M-V": {"on_each_member's_sign": {"agree": 10, "disagree": 0}, "on_each_pair's_order": {"agree": 39, "disagree": 0, "too_close_to_tell": 6}, "mean_difference": -7.72, "mean_absolute_difference_as_percent_of_the_mean_size": 4.3, "mean_absolute_difference_in_changes_between_members_as_percent_of_their_mean_size": 4.6}, "PBE0-D3(BJ) against ωB97M-V": {"on_each_member's_sign": {"agree": 10, "disagree": 0}, "on_each_pair's_order": {"agree": 37, "disagree": 0, "too_close_to_tell": 8}, "mean_difference": -18.9, "mean_absolute_difference_as_percent_of_the_mean_size": 10.4, "mean_absolute_difference_in_changes_between_members_as_percent_of_their_mean_size": 7.4}, "r²SCAN-D4 against ωB97M-V": {"on_each_member's_sign": {"agree": 10, "disagree": 0}, "on_each_pair's_order": {"agree": 38, "disagree": 0, "too_close_to_tell": 7}, "mean_difference": -11.7, "mean_absolute_difference_as_percent_of_the_mean_size": 6.5, "mean_absolute_difference_in_changes_between_members_as_percent_of_their_mean_size": 24.9}}}]}